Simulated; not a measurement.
{"formula": "ZnCo4Se8", "space_group": "F-43m", "property": "magnetic ground state among collinear orders", "method": {"name": "r²SCAN", "program": "dft", "known_error": "On metals of V to Ni other than oxides and halides in our tests, it told rightly whether a magnet has a net moment or is an antiferromagnet in 82 of 96, made strong magnets' net moments 14% too large on average, and gave moments to 13 of 22 that have no magnetic order. Its competing phases and elements may have used any of our builds. Put on one zero, their energies agreed within 0.13 meV per atom in nine of ten, but about one magnetic run in fifty ended in another state."}, "structure": {"cell": {"a": 9.989}, "sites": [["Zn", "4a", 0, 0, 0], ["Co", "16e", 0.3779, 0.3779, 0.3779], ["Se", "16e", 0.1386, 0.1386, 0.1386], ["Se", "16e", 0.6131, 0.6131, 0.6131]], "relaxed_in": "r²SCAN", "starting_structure": "a guess, made by putting other elements into a known structure and scaling its cell"}, "values": {"magnetic_order": "none", "kind_of_order_is_decided_in_this_method": true, "net_moment_μB_per_formula_unit": 0.0}, "ground_state": {"method": "r²SCAN", "program": "dft", "energy_above_hull_meV_per_atom": 49}, "notes_on_the_results": {"notes": ["No lower state came from starting with parallel or opposed spins."]}}